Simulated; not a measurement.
{"formula": "FrS2AtO8", "space_group": "C2/m", "property": "relaxed structure and formation energy", "method": {"name": "r²SCAN", "program": "our DFT code", "known_error": "On oxides and halides in our tests, it missed measured formation enthalpies by 0.07 eV per atom and volumes by 1% on average."}, "notes": ["The values with spin–orbit coupling rest on a further run, with no atom moved. All the others leave it out. In our tests on six compounds, our DFT code and VASP differed by 0.01 eV per atom on average in the coupling's effect on the formation energy.", "The hull is built from a list of measured and predicted phases of these elements, in the same method. Most of those were relaxed by a learned potential and then loosely by DFT, which in a few left the potential's cell as it was.", "A label such as O1 counts that element's sites, in the structure's order.", "Our list of phases has no other structure of this formula, so none was compared.", "Nearly all the compounds of At and Fr from which the hull is built are copies of like elements' compounds, so a missing competing phase is likelier than usual.", "Spin–orbit coupling, left out unless a result names it, is strong in At. In our r²SCAN tests it raised four astatides' formation energies by 0.2 eV per At atom, lowered KAtF₄'s by as much, and narrowed the astatides' gaps by up to 0.9 eV.", "Astatine and francium have no stable isotopes, so this crystal is radioactive.", "The gap in r²SCAN is typically 20 to 30% too narrow, by our tests."], "structure": {"cell": {"a": 10.066, "b": 5.345, "c": 9.52, "beta": 112.4}, "sites": [["Fr", "2a", 0, 0, 0], ["S", "4i", 0.4049, 0, 0.2666], ["At", "2c", 0, 0, 0.5], ["O", "4i", 0.2915, 0, 0.3237], ["O", "4i", 0.3627, 0, 0.1033], ["O", "8j", 0.0056, 0.2753, 0.3287]], "relaxed_in": "r²SCAN", "before_relaxation": {"source": "a guess, made by putting other elements into another crystal's structure, with its cell estimated from like compounds, by learned potentials and a fit to DFT's volumes", "space_group": "C2/m", "cell": {"a": 10.729, "b": 5.255, "c": 9.58, "beta": 116.27}, "sites": [["Fr", "2a", 0, 0, 0], ["S", "4i", 0.4039, 0, 0.2509], ["At", "2c", 0, 0, 0.5], ["O", "4i", 0.2973, 0, 0.3047], ["O", "4i", 0.36, 0, 0.0841], ["O", "8j", 0.0016, 0.2679, 0.317]]}}, "values": {"formation_energy_eV_per_atom": -1.338, "energy_above_hull_meV_per_atom": 0, "band_gap_eV": 3.01, "gap_is_direct": false, "least_direct_gap_eV": 3.21, "density_g_per_cm3": 4.38, "volume_Å3_per_atom": 19.73, "magnetic_order": "none", "formation_energy_with_spin_orbit_eV_per_atom": -1.356, "band_gap_with_spin_orbit_eV": 3.01, "least_direct_gap_with_spin_orbit_eV": 3.2, "dimensions_of_bonding": 3, "is_polar": false, "nearest_neighbours_Å": {"S–O": 1.44, "At–O": 2.21, "Fr–O": 3.32}, "neighbours": {"Fr": "12 O at 3.32 to 3.44 Å", "S": "4 O (1 at 1.44, 1 at 1.45 and 2 at 1.54 Å)", "At": "4 O at 2.21 Å", "O1": "1 S at 1.44 Å and 1 Fr at 3.35 Å", "O2": "1 S at 1.45 Å and 3 Fr (2 at 3.32 and 1 at 3.40 Å)", "O3": "1 S at 1.54 Å, 1 At at 2.21 Å (S–O–At 127°) and 1 Fr at 3.44 Å"}, "lowest_mixture_of_other_formulas": [{"formula": "Fr2S2O7", "space_group": "P-1", "share_of_atoms": 0.458, "formation_energy_eV_per_atom": -1.777, "structure_is_by_analogy": true}, {"formula": "S4At2O15", "space_group": "P1", "share_of_atoms": 0.292, "formation_energy_eV_per_atom": -1.031, "structure_is_by_analogy": true}, {"formula": "SAt2O6", "space_group": "C2/c", "share_of_atoms": 0.25, "formation_energy_eV_per_atom": -0.769, "structure_is_by_analogy": true}], "energy_above_that_mixture_meV_per_atom": -31}, "notes_on_the_results": {"notes": ["DFT reaches this structure both by itself and after a learned potential has taken the relaxation's first steps. No distortion of lower symmetry was looked for, except any that an order of spins or orbitals brings, so the crystal may be unstable against one.", "Through its 4 O, S shares corners with 2 At. Through its 4 O, At shares corners with 4 S. That count leaves out Fr.", "The formation energy is relative to bcc Fr (a calculated form, as the solid has never been made), orthorhombic S₈, solid At₂ (a calculated form, as the solid has never been made) and O₂ molecules.", "The relaxed crystal is itself among the listed phases, one built by analogy with a form of CsS₂IO₈.", "No moments survive from a start with parallel spins.", "The band gap is indirect, from a point near k = (0, 0.58, 0) to the zone-boundary point k = (0, 0, 0.5). The least direct gap lies at a point near k = (0.04, 0.51, −0.03). Here k is in the reciprocal axes of the conventional cell."]}, "run_times": {"relaxation_and_ground_state": ["The learned potential PET-MAD, first guess at the structure, which DFT may not use (12 atoms): 14 s on 4 vCPUs (Intel Xeon).", "Our DFT code, r²SCAN single point, 4 runs (12 atoms): from 19 s (24 k-points) to 53 s (60 k-points, spin-polarised) on 4 vCPUs, summing to 2.4 min.", "Our DFT code, r²SCAN relaxation, 2 runs (12 atoms, 50 k-points): 42 s (20 steps) and 73 s (21 steps) on 16 vCPUs.", "Our DFT code, r²SCAN relaxation (12 atoms, 24 k-points, 7 steps): 47 s on 4 vCPUs (Intel Xeon).", "Our DFT code, r²SCAN single point with band energies (12 atoms, 50 k-points, bands at 99 k-points): 7 s on 16 vCPUs (AMD EPYC).", "Our DFT code, r²SCAN single point with band energies (12 atoms, 50 k-points, bands at 47 k-points): 44 s on 4 vCPUs (Intel Xeon).", "Our DFT code, r²SCAN+SOC single point with band energies (12 atoms, 24 k-points, bands at 13 k-points): 32 s on 16 vCPUs (Intel Xeon).", "Together these used 58 vCPU-minutes."]}}